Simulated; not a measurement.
{"material": "Pnma NiSi(111) on P6₃/mmc Zr₂N₂S(0001)", "family": "metals on semiconductors and insulators", "design": {"substrate": "Zr2N2S", "film": "NiSi", "fit": 1}, "method": "One abrupt interface between two stoichiometric slabs in vacuum, at 0 K, with the film strained to the substrate. Indices are on the axes of each space group's standard setting. Each crystal was relaxed beforehand in r²SCAN+rVV10 in VASP. The learned potential PET-MAD ranked its faces and endings, and with D3 chose the arrangement, and but for magnetic metals and some other magnets set the film's thinning and inner displacements and each slab's far face, which DFT holds as they are. r²SCAN+rVV10 in our DFT code (PAW, 480 eV, dipole correction) relaxed up to 6 Å on each side of the interface, and the same atoms of each slab alone, for up to three pairs of endings. The values are those of the pair with the highest work of separation less the cost of its two cuts, which is the potential's less what the bare slabs gain in DFT. Band edges are those of the unstrained bulk crystals in HSE06, plus any spin–orbit shift from r²SCAN in VASP, lined up by the atoms' potentials in each slab's middle, and followed to the interface along any field there.", "check_against_measurements": {"summary": "The barriers were compared with published measurements on 249 pairs, whatever face was measured and with a pair's two barriers related by its measured gap, and were 0.45 eV off for electrons and 0.53 for holes (root mean square), with the largest misses on wide gaps. Their differences between two substrates under one metal beat predicting none, though for electrons only narrowly without the gaps of over 5 eV, but those between two metals on one substrate didn't: they were 0.44 eV off against 0.38, though 70% of those measured at 0.2 eV or more had the right sign. The works were compared with those of 62 pairs, mostly from liquid drops on ceramics or glass and then raised by 28% (the median by which the solid metals' calculated surface energies exceed their liquids' measured surface tensions), and were 0.76 J/m² too high on average, most of all on nitrides, SiC and diamond, and their differences were worse than predicting none (1.04 against 0.54 J/m²). The dipole is unchecked. Where two metals' barriers were calculated to differ by 0.65 eV or more, the measured difference was typically a third of that, so a ranking of metals is the calculation's, and may not hold in real contacts. The 25 electron barriers that were calculated at 0.6 eV or less, with 1.5 eV or more for holes, were 0.5 eV too low on average. About a fifth of the library was added after this comparison: most of its magnets, ordered alloys and semimetals, every crystal of over 24 atoms, and those with Pr, Nd or a noble gas. Eleven electron barriers with those metals, seven of them Cr's, were then 0.77 eV off, or 0.43 without Cr on BN, which was 2.2 eV too low. Three more were stopped unfinished.", "properties": {"electron barrier": {"bar": "missed, with an error in a change of substrate of 0.63 eV, against a bar of 0.40 and 1.31 for predicting no change", "least_change_taken_as_resolved": "0.65 eV"}, "hole barrier": {"bar": "missed, with an error in a change of substrate of 0.80 eV, against a bar of 0.40 and 1.71 for predicting no change", "least_change_taken_as_resolved": "0.8 eV"}}, "failed": {"a barrier's change between two metals on one substrate": "an error of 0.44 eV, against a bar of 0.40 and 0.38 for predicting no change", "work of separation": "an error in a change of 1.04 J/m², against a bar of 0.45 and 0.54 for predicting no change"}}, "known_limit": "Against measurements of liquid metals on crystals with a gap, this method's works of separation did worse than predicting no change. They are those of ideal, clean faces, and can be many times the measured ones, above all on diamond, SiC and nitrides.", "warnings": ["Nothing tests how far the two crystals would react in time, or whether this interface could be grown. Other faces, endings or oxygen contents can give very different values."], "caution": "Some of these results are doubtful; see the notes after them.", "substrate": {"formula": "Zr2N2S", "space_group": "P6_3/mmc", "lattice_lengths_A": [3.612, 3.612, 12.842], "face": "(0001)", "cells_in_the_ending": 1, "outer_planes_before_relaxing": "N, Zr at 0.4 Å, S at 2.3 Å", "on_the_relaxed_bare_face": "each element's outermost atom lies at a depth of 0.0 Å for N, 0.5 Å for Zr and 2.4 Å for S", "hse06_gap_eV": 1.43, "r2scan_rvv10_gap_without_spin_orbit_coupling_eV": 0.88, "spin_orbit_coupling_included": true, "bare_ionisation_energy_eV": 5.73, "bare_electron_affinity_eV": 4.3}, "film": {"formula": "NiSi", "space_group": "Pnma", "lattice_lengths_A": [5.109, 3.329, 5.567], "face": "(111)", "cells_in_the_ending": 1, "outer_planes_before_relaxing": "Ni₂, NiSi at 1.1 Å, NiSi₂ at 1.4 Å, Si at 1.8 Å", "on_the_relaxed_bare_face": "each element's outermost atom lies at a depth of 0.0 Å for Ni and 0.7 Å for Si", "note": "The lattice lengths are the unstrained crystal's, and the bare levels the strained film's.", "bare_work_function_eV": 4.54}, "fit": "2 cells of NiSi(111) on 7 of Zr₂N₂S(0001), with [1-10] along [1-100], in 79.1 Å² and 220 atoms; the film is strained by +4.5% and −0.4% in the plane and −1.1% along its normal", "values": {"electron_barrier_eV": -0.02, "hole_barrier_eV": 1.45, "work_of_separation_J_per_m2": 2.01, "shortest_distance_across_A": 1.83, "interface_dipole_eV": 0.26}, "standard_errors": {"electron_barrier_eV": 0.2, "hole_barrier_eV": 0.2, "interface_dipole_eV": 0.2}, "definitions": {"electron_barrier_eV": "The substrate's conduction edge less the Fermi level.", "hole_barrier_eV": "The Fermi level less the substrate's valence edge.", "work_of_separation_J_per_m2": "The energy to part the interface into two relaxed slabs, with the film still strained.", "shortest_distance_across_A": "The shortest distance between an atom of the substrate and one of the film.", "interface_dipole_eV": "How far joining raises the film's levels against the substrate's, from where a common vacuum level puts them.", "standard_errors": "Rough allowances for tied endings, a field in a slab, charge in r²SCAN's bands or a semimetal's gap on the k-mesh. They aren't statistical, and leave out the method's own error."}, "search": ["the learned potential PET-MAD, with D3's dispersion, relaxed 48 placings of 3 pairs of endings, and has a work of separation of 2.26 J/m² for this one", "Zr₂N₂S ends, before relaxing and in one cell of its face, in N, Zr at 0.4 Å, S at 2.3 Å", "NiSi ends, before relaxing and in one cell of its face, in Ni₂, NiSi at 1.1 Å, NiSi₂ at 1.4 Å, Si at 1.8 Å"], "other_endings": ["in the same DFT with NiSi ending in Ni, NiSi at 0.8 Å, NiSi₂ at 1.2 Å, Si at 1.5 Å (the cut goes through a plane of Ni₂, and leaves it partly filled, with Ni), which ranks 0.20 J/m² behind: electron barrier −0.07 eV, hole barrier 1.50 eV, dipole +0.57 eV and work of separation 1.72 J/m², with a bare work function of 4.80 eV for NiSi and Si–N nearest across (its joined cell's furthest atom, of Ni, moved 0.86 Å; less sure, for charge in r²SCAN's own bands and a negative barrier)", "in the same DFT with NiSi ending in NiSi, NiSi₂ at 0.4 Å, Si at 0.8 Å, Ni₂ at 1.6 Å, which ranks 0.37 J/m² behind: electron barrier −0.14 eV, hole barrier 1.57 eV, dipole +0.64 eV and work of separation 1.64 J/m², with a bare work function of 4.80 eV for NiSi and Si–N nearest across (its joined cell's furthest atom, of Si, moved 0.68 Å; less sure, for charge in r²SCAN's own bands and a negative barrier)"], "bonding": "shortest distance across 1.83 Å (Si–N, the film's atom first); contacts within 1.17 times their covalent radii and 0.7 Å of both atoms' shortest: Si–N 3.8 per nm² at 1.83–1.93 Å, Ni–N 6.3 per nm² at 1.86–2.09 Å, Ni–Zr 5.1 per nm² at 2.53–3.49 Å, Si–Zr 3.8 per nm² at 2.96–3.15 Å", "structure": {"cell_A": [[0.0, 6.256, 0.0], [-12.641, -3.128, 0.0], [0.0, 0.0, 50.4]], "symbols": "N Zr S Zr N N Zr S Zr N N Zr S Zr N N Zr S Zr N N Zr S Zr N N Zr S Zr N N Zr S Zr N N Zr S Zr N N Zr S Zr N N Zr S Zr N N Zr S Zr N N Zr S Zr N N Zr S Zr N N Zr S Zr N N Zr S Zr N N Zr S Zr N N Zr S Zr N N Zr S Zr N N Zr S Zr N N Zr S Zr N N Zr S Zr N N Zr S Zr N N Zr S Zr N N Zr S Zr N N Zr S Zr N N Zr S Zr N N Zr S Zr N N Zr S Zr N Si Ni Si Si Ni Si Ni Ni Si Ni Si Si Ni Si Ni Ni Si Ni Si Si Ni Si Ni Ni Si Ni Si Si Ni Si Ni Ni Si Ni Si Si Ni Si Ni Ni Si Ni Si Si Ni Si Ni Ni Si Ni Si Si Ni Si Ni Ni Si Ni Si Si Ni Si Ni Ni Si Ni Si Si Ni Si Ni Ni Si Ni Si Si Ni Si Ni Ni", "substrate_atoms": 140, "positions_from_the_learned_potential_A": [[-9.03, 1.05, 7.03], [-10.83, 2.09, 7.57], [-10.83, 0.0, 9.44], [-10.84, 2.09, 11.33], [-9.03, 1.04, 11.77], [-10.84, 2.09, 13.51], [-9.03, 1.04, 13.96], [-10.84, 0.0, 15.85], [-9.03, 1.04, 17.75], [-10.84, 2.09, 18.19], [-9.03, 1.04, 19.93], [-10.84, 2.09, 20.38], [-10.84, 0.0, 22.27], [-10.84, 2.09, 24.17], [-9.03, 1.04, 24.61], [-10.83, 2.09, 26.36], [-9.03, 1.04, 26.76], [-10.78, -0.02, 28.73], [-9.05, 1.14, 30.5], [-10.85, 1.98, 31.1], [-5.42, 1.05, 7.03], [-7.22, 2.09, 7.57], [-7.22, 0.0, 9.44], [-7.23, 2.09, 11.33], [-5.42, 1.04, 11.77], [-7.22, 2.09, 13.51], [-5.42, 1.04, 13.96], [-7.22, -0.0, 15.85], [-5.42, 1.04, 17.75], [-7.22, 2.09, 18.19], [-5.42, 1.04, 19.93], [-7.22, 2.09, 20.38], [-7.22, -0.0, 22.27], [-7.22, 2.09, 24.17], [-5.42, 1.04, 24.61], [-7.23, 2.09, 26.36], [-5.42, 1.05, 26.77], [-7.2, 0.02, 28.7], [-5.43, 1.07, 30.68], [-7.22, 2.13, 30.86], [-7.22, 4.18, 7.03], [-9.03, -1.04, 7.57], [-9.03, 3.13, 9.44], [-9.03, -1.04, 11.33], [-7.22, 4.17, 11.77], [-9.03, -1.04, 13.51], [-7.22, 4.17, 13.96], [-9.03, 3.13, 15.85], [-7.22, 4.17, 17.75], [-9.03, -1.04, 18.19], [-7.22, 4.17, 19.93], [-9.03, -1.04, 20.38], [-9.03, 3.13, 22.27], [-9.03, -1.04, 24.17], [-7.22, 4.17, 24.61], [-9.03, -1.04, 26.35], [-7.21, 4.18, 26.76], [-9.08, 3.2, 28.71], [-7.25, 4.2, 30.39], [-8.92, -0.88, 31.32], [-1.8, 1.05, 7.03], [-3.61, 2.09, 7.57], [-3.61, 0.0, 9.44], [-3.61, 2.09, 11.33], [-1.81, 1.04, 11.77], [-3.61, 2.09, 13.51], [-1.81, 1.04, 13.96], [-3.61, -0.0, 15.85], [-1.81, 1.04, 17.75], [-3.61, 2.09, 18.19], [-1.81, 1.04, 19.93], [-3.61, 2.09, 20.38], [-3.61, -0.0, 22.27], [-3.61, 2.09, 24.17], [-1.81, 1.04, 24.61], [-3.61, 2.08, 26.35], [-1.81, 1.04, 26.77], [-3.64, -0.02, 28.71], [-1.82, 1.0, 30.46], [-3.57, 2.1, 30.96], [-3.61, 4.18, 7.03], [-5.42, -1.04, 7.57], [-5.42, 3.13, 9.44], [-5.42, -1.04, 11.33], [-3.61, 4.17, 11.77], [-5.42, -1.04, 13.51], [-3.61, 4.17, 13.96], [-5.42, 3.13, 15.85], [-3.61, 4.17, 17.75], [-5.42, -1.04, 18.19], [-3.61, 4.17, 19.93], [-5.42, -1.04, 20.38], [-5.42, 3.13, 22.27], [-5.42, -1.04, 24.17], [-3.61, 4.17, 24.61], [-5.41, -1.03, 26.35], [-3.61, 4.17, 26.77], [-5.41, 3.13, 28.66], [-3.63, 4.11, 30.44], [-5.41, -1.08, 31.15], [-10.83, -2.08, 7.03], [-12.64, -1.04, 7.57], [-12.64, -3.13, 9.44], [-0.0, 2.09, 11.33], [-10.84, -2.09, 11.77], [0.0, 2.09, 13.51], [-10.84, -2.09, 13.96], [0.0, 0.0, 15.85], [-10.84, -2.09, 17.75], [0.0, 2.09, 18.19], [-10.84, -2.09, 19.93], [0.0, 2.09, 20.38], [0.0, 0.0, 22.27], [0.0, 2.09, 24.17], [-10.84, -2.09, 24.61], [-12.64, -1.05, 26.37], [-10.84, -2.08, 26.77], [-0.0, 6.15, 28.73], [-10.83, -2.15, 30.6], [-12.64, -1.12, 30.78], [-12.64, 1.05, 7.03], [-1.8, 5.22, 7.57], [-1.81, 3.13, 9.44], [-1.81, 5.21, 11.33], [0.0, 4.17, 11.77], [-1.81, 5.21, 13.51], [0.0, 4.17, 13.96], [-1.81, 3.13, 15.85], [0.0, 4.17, 17.75], [-1.81, 5.21, 18.19], [0.0, 4.17, 19.93], [-1.81, 5.21, 20.38], [-1.81, 3.13, 22.27], [-1.81, 5.21, 24.17], [0.0, 4.17, 24.61], [-1.81, 5.22, 26.35], [-0.0, 4.17, 26.78], [-1.81, 3.13, 28.67], [-12.63, 0.97, 30.63], [-1.88, 5.13, 31.17], [-6.27, 0.85, 43.37], [-4.62, -0.7, 43.23], [-9.38, 2.55, 43.27], [-3.69, 3.39, 43.26], [-8.42, 0.29, 42.98], [-6.87, -1.51, 42.94], [-7.32, 2.58, 42.2], [-4.81, 1.77, 41.82], [-5.26, -0.49, 41.1], [-3.63, 4.13, 40.99], [-8.23, 0.96, 40.79], [-9.09, 3.44, 40.84], [-7.42, -1.29, 40.63], [-5.82, 3.3, 40.49], [-6.2, 1.05, 39.7], [-3.69, 0.22, 39.48], [-4.05, 4.17, 38.75], [-8.79, -2.17, 38.55], [-7.02, -0.67, 38.41], [-8.01, 1.8, 38.34], [-6.25, 3.3, 38.21], [-4.66, 1.65, 38.0], [-5.02, -0.65, 37.32], [-8.83, 0.09, 37.03], [-9.14, -2.2, 36.27], [-7.59, 2.35, 36.1], [-5.81, 3.88, 35.92], [-6.8, 0.04, 35.94], [-5.08, 1.59, 35.8], [-9.87, 1.54, 35.55], [-3.81, 3.99, 34.68], [-7.56, -1.63, 34.53], [-8.21, 2.33, 33.94], [-6.54, 0.67, 33.76], [-4.89, 2.28, 33.59], [-5.65, -1.36, 32.95], [-10.28, 1.72, 33.07], [-8.66, -0.12, 33.07], [-9.08, 3.93, 32.63], [-6.7, 2.89, 32.5], [-12.59, 2.41, 43.37], [-10.94, 0.86, 43.23], [-3.06, 0.99, 43.27], [-10.01, -1.3, 43.26], [-2.1, 4.98, 42.98], [-0.55, 3.19, 42.94], [-0.99, 1.01, 42.2], [-11.13, 3.33, 41.82], [-11.58, 1.07, 41.1], [-9.95, -0.56, 40.99], [-1.91, 5.65, 40.79], [-2.77, 1.87, 40.84], [-1.1, 3.4, 40.63], [-12.14, -1.4, 40.49], [-12.53, 2.61, 39.7], [-10.02, 1.78, 39.48], [-10.37, -0.52, 38.75], [-2.47, 2.52, 38.55], [-0.7, 4.02, 38.41], [-1.69, 0.24, 38.34], [-12.57, -1.39, 38.21], [-10.98, 3.21, 38.0], [-11.34, 0.95, 37.32], [-2.49, 4.74, 37.03], [-2.9, 2.52, 36.23], [-1.29, 0.84, 36.11], [-12.18, -0.76, 35.98], [-0.46, 4.84, 35.96], [-11.38, 3.26, 35.82], [-3.46, -0.03, 35.67], [-10.12, -0.73, 34.85], [-1.32, 3.19, 34.56], [-1.83, 0.86, 33.88], [-0.15, 5.54, 33.83], [-11.14, -2.3, 33.55], [-11.88, 0.27, 33.68], [-3.99, 0.13, 33.54], [-2.2, 4.78, 32.94], [-2.85, 2.51, 32.67], [-0.29, 1.81, 32.59]], "relaxed_positions_A": [[-9.03, 1.05, 7.03], [-10.83, 2.09, 7.57], [-10.83, 0.0, 9.44], [-10.84, 2.09, 11.33], [-9.03, 1.04, 11.77], [-10.84, 2.09, 13.51], [-9.03, 1.04, 13.96], [-10.84, 0.0, 15.85], [-9.03, 1.04, 17.75], [-10.84, 2.09, 18.19], [-9.03, 1.04, 19.93], [-10.84, 2.09, 20.38], [-10.84, 0.0, 22.27], [-10.84, 2.09, 24.17], [-9.03, 1.04, 24.61], [-10.83, 2.08, 26.36], [-9.03, 1.03, 26.78], [-10.79, -0.01, 28.72], [-9.03, 1.13, 30.52], [-10.85, 1.98, 31.11], [-5.42, 1.05, 7.03], [-7.22, 2.09, 7.57], [-7.22, 0.0, 9.44], [-7.23, 2.09, 11.33], [-5.42, 1.04, 11.77], [-7.22, 2.09, 13.51], [-5.42, 1.04, 13.96], [-7.22, 0.0, 15.85], [-5.42, 1.04, 17.75], [-7.22, 2.09, 18.19], [-5.42, 1.04, 19.93], [-7.22, 2.09, 20.38], [-7.22, 0.0, 22.27], [-7.22, 2.09, 24.17], [-5.42, 1.04, 24.61], [-7.23, 2.09, 26.36], [-5.42, 1.05, 26.79], [-7.2, 0.02, 28.7], [-5.41, 1.08, 30.81], [-7.2, 2.13, 30.87], [-7.22, 4.18, 7.03], [-9.03, -1.04, 7.57], [-9.03, 3.13, 9.44], [-9.03, -1.04, 11.33], [-7.22, 4.17, 11.77], [-9.03, -1.04, 13.51], [-7.22, 4.17, 13.96], [-9.03, 3.13, 15.85], [-7.22, 4.17, 17.75], [-9.03, -1.04, 18.19], [-7.22, 4.17, 19.93], [-9.03, -1.04, 20.38], [-9.03, 3.13, 22.27], [-9.03, -1.04, 24.17], [-7.22, 4.17, 24.61], [-9.03, -1.04, 26.35], [-7.21, 4.18, 26.77], [-9.08, 3.2, 28.73], [-7.24, 4.2, 30.44], [-8.93, -0.86, 31.36], [-1.8, 1.05, 7.03], [-3.61, 2.09, 7.57], [-3.61, 0.0, 9.44], [-3.61, 2.09, 11.33], [-1.81, 1.04, 11.77], [-3.61, 2.09, 13.51], [-1.81, 1.04, 13.96], [-3.61, 0.0, 15.85], [-1.81, 1.04, 17.75], [-3.61, 2.09, 18.19], [-1.81, 1.04, 19.93], [-3.61, 2.09, 20.38], [-3.61, 0.0, 22.27], [-3.61, 2.09, 24.17], [-1.81, 1.04, 24.61], [-3.61, 2.08, 26.35], [-1.81, 1.04, 26.78], [-3.65, -0.01, 28.7], [-1.82, 0.99, 30.47], [-3.55, 2.12, 30.92], [-3.61, 4.18, 7.03], [-5.42, -1.04, 7.57], [-5.42, 3.13, 9.44], [-5.42, -1.04, 11.33], [-3.61, 4.17, 11.77], [-5.42, -1.04, 13.51], [-3.61, 4.17, 13.96], [-5.42, 3.13, 15.85], [-3.61, 4.17, 17.75], [-5.42, -1.04, 18.19], [-3.61, 4.17, 19.93], [-5.42, -1.04, 20.38], [-5.42, 3.13, 22.27], [-5.42, -1.04, 24.17], [-3.61, 4.17, 24.61], [-5.42, -1.03, 26.35], [-3.61, 4.17, 26.78], [-5.41, 3.13, 28.66], [-3.64, 4.12, 30.45], [-5.4, -1.09, 31.2], [-10.83, -2.08, 7.03], [-12.64, -1.04, 7.57], [-12.64, -3.13, 9.44], [-0.0, 2.09, 11.33], [-10.84, -2.09, 11.77], [0.0, 2.09, 13.51], [-10.84, -2.09, 13.96], [0.0, 0.0, 15.85], [-10.84, -2.09, 17.75], [0.0, 2.09, 18.19], [-10.84, -2.09, 19.93], [0.0, 2.09, 20.38], [0.0, 0.0, 22.27], [0.0, 2.09, 24.17], [-10.84, -2.09, 24.61], [-12.64, -1.05, 26.37], [-10.84, -2.09, 26.79], [0.0, 6.15, 28.72], [-10.83, -2.13, 30.63], [-12.64, -1.13, 30.74], [-12.64, 1.05, 7.03], [-1.8, 5.22, 7.57], [-1.81, 3.13, 9.44], [-1.81, 5.21, 11.33], [0.0, 4.17, 11.77], [-1.81, 5.21, 13.51], [0.0, 4.17, 13.96], [-1.81, 3.13, 15.85], [0.0, 4.17, 17.75], [-1.81, 5.21, 18.19], [0.0, 4.17, 19.93], [-1.81, 5.21, 20.38], [-1.81, 3.13, 22.27], [-1.81, 5.21, 24.17], [0.0, 4.17, 24.61], [-1.8, 5.22, 26.35], [-0.0, 4.17, 26.8], [-1.8, 3.14, 28.65], [-12.63, 0.97, 30.69], [-1.88, 5.13, 31.2], [-6.25, 0.86, 43.4], [-4.6, -0.7, 43.26], [-9.36, 2.56, 43.3], [-3.67, 3.39, 43.29], [-8.41, 0.3, 43.01], [-6.86, -1.5, 42.97], [-7.3, 2.58, 42.23], [-4.8, 1.77, 41.85], [-5.25, -0.49, 41.13], [-3.62, 4.13, 41.02], [-8.22, 0.96, 40.82], [-9.08, 3.44, 40.87], [-7.41, -1.28, 40.66], [-5.81, 3.3, 40.52], [-6.19, 1.05, 39.72], [-3.68, 0.22, 39.51], [-4.04, 4.18, 38.78], [-8.77, -2.17, 38.58], [-7.0, -0.67, 38.44], [-8.0, 1.81, 38.37], [-6.23, 3.3, 38.24], [-4.65, 1.65, 38.03], [-5.01, -0.64, 37.36], [-8.83, 0.08, 37.08], [-9.13, -2.19, 36.29], [-7.59, 2.36, 36.12], [-5.8, 3.89, 35.93], [-6.79, 0.04, 35.97], [-5.07, 1.6, 35.82], [-9.84, 1.52, 35.58], [-3.82, 3.98, 34.71], [-7.55, -1.63, 34.54], [-8.21, 2.32, 33.95], [-6.55, 0.66, 33.79], [-4.89, 2.25, 33.6], [-5.62, -1.38, 33.03], [-10.29, 1.75, 33.11], [-8.66, -0.11, 33.11], [-9.06, 3.95, 32.67], [-6.69, 2.91, 32.55], [-12.57, 2.42, 43.4], [-10.92, 0.86, 43.26], [-3.04, 0.99, 43.3], [-9.99, -1.3, 43.29], [-2.09, 4.99, 43.01], [-0.54, 3.19, 42.97], [-0.98, 1.02, 42.23], [-11.12, 3.34, 41.85], [-11.57, 1.08, 41.13], [-9.94, -0.56, 41.02], [-1.9, 5.65, 40.82], [-2.76, 1.88, 40.87], [-1.09, 3.41, 40.66], [-12.13, -1.39, 40.52], [-12.51, 2.62, 39.72], [-10.0, 1.79, 39.51], [-10.36, -0.51, 38.78], [-2.45, 2.53, 38.58], [-0.68, 4.02, 38.44], [-1.68, 0.24, 38.37], [-12.55, -1.39, 38.24], [-10.97, 3.22, 38.03], [-11.33, 0.95, 37.33], [-2.49, 4.76, 37.08], [-2.87, 2.52, 36.25], [-1.27, 0.82, 36.13], [-12.19, -0.77, 35.97], [-0.48, 4.83, 35.98], [-11.37, 3.23, 35.84], [-3.46, -0.04, 35.69], [-10.12, -0.72, 34.89], [-1.32, 3.18, 34.57], [-1.83, 0.87, 33.87], [-0.16, 5.55, 33.86], [-11.13, -2.3, 33.57], [-11.88, 0.26, 33.67], [-3.99, 0.11, 33.57], [-2.21, 4.76, 32.97], [-2.88, 2.48, 32.69], [-0.26, 1.78, 32.58]], "largest_force_eV_per_A": 0.079}, "notes_on_the_results": {"warnings": ["The Fermi level has reached r²SCAN's own conduction band, whose carriers hold it back, so the barriers are less sure. The edges are read just behind the relaxed atoms.", "A negative barrier's size isn't reliable, since the edges were corrected after the charge had settled, and the k-mesh misses the band's extremum. It means that there is little or no barrier, and that the other is about the gap."]}, "run_times": ["structure search with the learned potential PET-MAD and D3 (220 atoms): 622 s on 16 vCPUs (AMD EPYC).", "r²SCAN+rVV10 potentials and edges of a bulk crystal in our DFT code (10 atoms): 8 s on 16 vCPUs (AMD EPYC).", "HSE06 band edges of a bulk crystal in our DFT code (10 atoms): 9 s on 16 vCPUs (AMD EPYC).", "r²SCAN+rVV10 relaxation of a slab in our DFT code, 7 runs (80 to 220 atoms): 103 to 1,341 s each on 16 vCPUs (AMD EPYC, Intel Xeon).", "r²SCAN+rVV10 single point of a slab in our DFT code, 3 runs (220 atoms): 530 to 746 s each on 60 vCPUs (AMD EPYC, Intel Xeon).", "r²SCAN+rVV10 single point of a slab in our DFT code, 4 runs (80 to 140 atoms): 105 to 471 s each on 16 vCPUs (AMD EPYC, Intel Xeon)."]}